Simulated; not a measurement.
{"formula": "Hf2Ta3Ru", "space_group": "P6_3/mmc", "property": "plasma frequency and Fermi velocity", "method": {"name": "r²SCAN", "program": "The DFT code and BoltzTraP2 26.3.1", "known_error": "In our tests on 28 metals, its plasma frequencies missed the measured ones by 13% in the median and were mostly too high, most of all in the magnets Fe and FeSn, at 1.7 and 2.6 times the measured."}, "notes": ["BoltzTraP2 interpolated the bands from 198 irreducible k-points. The sums over the Fermi surface are at 300 K, without spin–orbit coupling. The plasma frequency is Drude's, unscreened. All electrons are taken to have one mean free path λ, which isn't calculated. Correlations that make electrons heavier are left out."], "structure": {"cell": {"a": 5.574, "c": 8.438}, "sites": [["Hf", "4f", "1/3", "2/3", 0.0614], ["Ta", "6h", 0.8317, 0.6634, 0.25], ["Ru", "2a", 0, 0, 0]], "relaxed_in": "r²SCAN", "starting_structure": "a guess, made by putting other elements into another crystal's structure, and relaxing or resizing it with learned potentials"}, "values": {"plasma_frequency_eV": 2.99, "rms_fermi_velocity_1e5_m_per_s": 4.11, "resistivity_times_mean_free_path_1e-16_ohm_m2": 24.1, "lowest_plasma_frequency_eV": 1.96, "highest_plasma_frequency_eV": 3.39, "resistivity_times_mean_free_path_along_best_axis_1e-16_ohm_m2": 19.4, "resistivity_times_mean_free_path_along_worst_axis_1e-16_ohm_m2": 46.1}, "ground_state": {"method": "r²SCAN", "program": "dft", "energy_above_hull_meV_per_atom": 8, "magnetic_order": "none"}, "notes_on_the_results": {"notes": ["The plasma frequency is 3.39 eV in the ab plane and 1.96 along c, with a root mean square of 2.99. On their own k-mesh, these sums have 0.38 states per eV and atom at the Fermi level.", "The resistivity times λ is 19.4 × 10⁻¹⁶ Ω m² in the ab plane and 46.1 along c, with a harmonic mean of 24.1."]}, "run_times": {"this_property": ["r²SCAN single point with band energies (12 atoms, 245 k-points, bands at 48 k-points): 20 s on 4 vCPUs (AMD EPYC).", "r²SCAN single point with band energies, 4 runs (12 atoms, 245 k-points): from 12 s (bands at 95 k-points) to 37 s (bands at 320 k-points) on 16 vCPUs, summing to 1.7 min.", "BoltzTraP2, band interpolation and Boltzmann transport, 3 runs (12 atoms, 8 bands): from 3 s (48 irreducible k-points) to 4 s (198 irreducible k-points) on 4 vCPUs (AMD EPYC), summing to 11 s.", "Together these used 29 vCPU-minutes."]}}